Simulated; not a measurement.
{"series": "Local modes of B_Si–v_Si(-1) across hosts", "what_changes": "the host", "about": "These values are gathered from the members' own records, and the series may have further members that aren't given here. A pair of members is compared in the methods that have both. The methods disagree on it if two put it in opposite orders, each by more than any stated margin, and it's otherwise too close to tell if one is within that margin. Signs are counted likewise. A percentage is null where the mean size is within the margin. Agreement between methods doesn't show that they're right.", "quantities": [{"quantity": "the harmonic wavenumber of the highest local vibrational mode of the defect's light atoms and their neighbours, in cm⁻¹", "methods_and_checks": ["Plane-wave PAW DFT in VASP, by finite displacements, in cells of 64 to 224 sites. Each method relaxes the defect itself, on one fixed lattice. A mode counts as local only outside the host's phonon bands, so a defect with none may still vibrate faster than one whose mode lies in a gap between them. Another method's value is for the mode that is highest in r²SCAN, though it may not be that method's own highest. It's r²SCAN's value times their ratio, which may be from a smaller cell or fewer k-points. A small v is a vacancy. For modes of heavier atoms, r²SCAN passed a check against 45 measured lines in semiconductors, with none in an oxide. It found no mode for one. Its harmonic values of the rest were 2.0% off on average and 9% at worst, and its changes between defects in one host were 8% off, with the right sign in 269 of the 270 that were over 3%. HSE06 was about 2% off, and PBEsol and RPBE 3 to 4% too low."], "members": [{"member": "SiGe, ordered as zinc blende (the real alloy is random)", "note": "In r²SCAN it lies 36% above the host's phonon bands. The light atom with the largest share is B (92%), which is nearest to Ge at 2.10 Å and Ge at 2.15 Å. Its spin is undecided. A small gap between its levels may soften it.", "r²SCAN": 566.0, "HSE06": 581.0, "PBEsol": 563.0, "RPBE": 564.0}, {"member": "silicon", "note": "In r²SCAN it lies 34% above the host's phonon bands. The light atom with the largest share is B (78%), which is nearest to Si at 2.03 Å and Si at 2.03 Å. Its spin is undecided.", "r²SCAN": 693.0, "HSE06": 703.0, "PBEsol": 690.0, "RPBE": 695.0}], "agreement": {"margin": 10.0, "all methods": {"on_each_member's_sign": {"agree": 2, "disagree": 0}, "on_each_pair's_order": {"agree": 1, "disagree": 0}}, "HSE06 against r²SCAN": {"on_each_member's_sign": {"agree": 2, "disagree": 0}, "on_each_pair's_order": {"agree": 1, "disagree": 0}, "mean_difference": 12.5, "mean_absolute_difference_as_percent_of_the_mean_size": 2.0, "mean_absolute_difference_in_changes_between_members_as_percent_of_their_mean_size": 3.9}, "PBEsol against r²SCAN": {"on_each_member's_sign": {"agree": 2, "disagree": 0}, "on_each_pair's_order": {"agree": 1, "disagree": 0}, "mean_difference": -3.0, "mean_absolute_difference_as_percent_of_the_mean_size": 0.5, "mean_absolute_difference_in_changes_between_members_as_percent_of_their_mean_size": 0.0}, "RPBE against r²SCAN": {"on_each_member's_sign": {"agree": 2, "disagree": 0}, "on_each_pair's_order": {"agree": 1, "disagree": 0}, "mean_difference": 0.0, "mean_absolute_difference_as_percent_of_the_mean_size": 0.3, "mean_absolute_difference_in_changes_between_members_as_percent_of_their_mean_size": 3.1}}}]}